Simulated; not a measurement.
{"material": "F-43m InSb(110) on I-42d AgAlSe₂(101)", "family": "junctions of semiconductors and insulators", "design": {"substrate": "AgAlSe2", "film": "InSb", "fit": 1}, "method": "One abrupt interface between two stoichiometric slabs in vacuum, at 0 K, with the film strained to the substrate. Indices are on the axes of each space group's standard setting. Each crystal was relaxed beforehand in r²SCAN+rVV10 in VASP. The learned potential PET-MAD ranked its faces and endings, and with D3 chose the arrangement, and but for magnetic metals and some other magnets set the film's thinning and inner displacements and each slab's far face, which DFT holds as they are. r²SCAN+rVV10 in our DFT code (PAW, 480 eV, dipole correction) relaxed up to 6 Å on each side of the interface, and the same atoms of each slab alone, for up to three pairs of endings. The values are those of the pair with the highest work of separation less the cost of its two cuts, which is the potential's less what the bare slabs gain in DFT. Band edges are those of the unstrained bulk crystals in HSE06, plus any spin–orbit shift from r²SCAN in VASP, lined up by the atoms' potentials in each slab's middle, and followed to the interface along any field there.", "check_against_measurements": {"summary": "The valence offsets were compared with published measurements on 103 pairs, whatever face was measured, and the conduction offsets on 40, many of them derived from measured gaps. They were 0.91 and 0.93 eV off (root mean square). Half of the valence offsets were within 0.38 eV, but 19 missed by over 1 eV, and the worst by 3.9 eV. Sorted afterwards, those with a face that is said to be made neutral by a partly filled plane, or with a warning of a field, did no better than predicting no change, and those with a gap of over 6 eV were about 1.2 eV off. The work and the dipole are unchecked. About a fifth of the library was added after this comparison: most of its magnets, ordered alloys and semimetals, every crystal of over 24 atoms, and those with Pr, Nd or a noble gas.", "properties": {"valence offset": {"bar": "missed, with a mean error in a change of 0.92 eV, against a bar of 0.35 and 1.76 for predicting no change", "least_change_taken_as_resolved": "0.95 eV"}, "conduction offset": {"bar": "missed, with a mean error in a change of 0.70 eV, against a bar of 0.35 and 1.42 for predicting no change", "least_change_taken_as_resolved": "0.95 eV"}}}, "known_limit": "Our DFT code often warns that a k-mesh, which is shifted off Γ, lacks the crystal's symmetry. For 107 bulk crystals with that warning, the HSE06 gaps were within 0.1 eV of VASP's. Its effect on the slabs is untested.", "warnings": ["Nothing tests how far the two crystals would react in time, or whether this interface could be grown. Other faces, endings or oxygen contents can give very different values."], "caution": "Some of these results are doubtful; see the notes after them.", "substrate": {"formula": "AgAlSe2", "space_group": "I-42d", "lattice_lengths_A": [5.976, 5.976, 10.875], "face": "(101)", "cells_in_the_ending": 1, "outer_planes_before_relaxing": "Ag, Se at 0.7 Å, Ag at 1.3 Å, Se at 2.2 Å", "on_the_relaxed_bare_face": "each element's outermost atom lies at a depth of 0.0 Å for Se, 0.6 Å for Ag and 2.1 Å for Al", "hse06_gap_eV": 2.31, "r2scan_rvv10_gap_without_spin_orbit_coupling_eV": 1.78, "spin_orbit_coupling_included": true, "bare_ionisation_energy_eV": 6.17, "bare_electron_affinity_eV": 3.85}, "film": {"formula": "InSb", "space_group": "F-43m", "lattice_lengths_A": [6.528, 6.528, 6.528], "face": "(110)", "cells_in_the_ending": 1, "outer_planes_before_relaxing": "InSb, InSb at 2.3 Å", "on_the_relaxed_bare_face": "each element's outermost atom lies at a depth of 0.0 Å for Sb and 0.8 Å for In", "note": "The lattice lengths are the unstrained crystal's, and the bare levels the strained film's.", "hse06_gap_eV": 0.09, "r2scan_rvv10_gap_without_spin_orbit_coupling_eV": 0.09, "spin_orbit_coupling_included": true, "bare_ionisation_energy_eV": 4.47, "bare_electron_affinity_eV": 4.38}, "fit": "4 cells of InSb(110) on 3 of AgAlSe₂(101), with [1-1-1] along [1-3-1], in 111.2 Å² and 176 atoms; the film is strained by −2.9% and −5.0% in the plane and +3.5% along its normal", "values": {"valence_offset_eV": 1.16, "conduction_offset_eV": -1.07, "work_of_separation_J_per_m2": 0.6, "shortest_distance_across_A": 2.63, "interface_dipole_eV": -0.54, "alignment": "straddling (type I), with the lower conduction edge in InSb and the higher valence edge in InSb"}, "standard_errors": {}, "definitions": {"valence_offset_eV": "The film's valence edge less the substrate's.", "conduction_offset_eV": "The film's conduction edge less the substrate's.", "work_of_separation_J_per_m2": "The energy to part the interface into two relaxed slabs, with the film still strained.", "shortest_distance_across_A": "The shortest distance between an atom of the substrate and one of the film.", "interface_dipole_eV": "How far joining raises the film's levels against the substrate's, from where a common vacuum level puts them."}, "search": ["the learned potential PET-MAD, with D3's dispersion, relaxed 32 placings of 2 pairs of endings, and has a work of separation of 0.57 J/m² for this one", "AgAlSe₂ ends, before relaxing and in one cell of its face, in Ag, Se at 0.7 Å, Ag at 1.3 Å, Se at 2.2 Å", "InSb ends, before relaxing and in one cell of its face, in InSb, InSb at 2.3 Å"], "other_endings": ["in the same DFT with AgAlSe₂ ending in Se, Al at 0.5 Å, Se at 1.1 Å, Al at 1.8 Å, which ranks 0.05 J/m² behind: valence offset +1.16 eV, conduction offset −1.06 eV, dipole −0.77 eV and work of separation 0.54 J/m², with a bare ionisation energy of 6.40 eV for AgAlSe₂ and Sb–Al nearest across (its joined cell's furthest atom, of Al, moved 0.49 Å)"], "bonding": "shortest distance across 2.63 Å (Sb–Ag, the film's atom first); contacts within 1.17 times their covalent radii and 0.7 Å of both atoms' shortest: Sb–Ag 6.3 per nm² at 2.63–2.96 Å, In–Se 2.7 per nm² at 2.66–2.78 Å, In–Ag 2.7 per nm² at 3.22–3.32 Å", "structure": {"cell_A": [[8.964, 6.205, 0.0], [-8.964, 6.205, 0.0], [0.0, 0.0, 57.6]], "symbols": "Se Al Se Al Se Ag Se Ag Se Al Se Al Se Ag Se Ag Se Al Se Al Se Ag Se Ag Se Al Se Al Se Ag Se Ag Se Al Se Al Se Ag Se Ag Se Al Se Al Se Ag Se Ag Se Al Se Al Se Ag Se Ag Se Al Se Al Se Ag Se Ag Se Al Se Al Se Ag Se Ag Se Al Se Al Se Ag Se Ag Se Al Se Al Se Ag Se Ag Se Al Se Al Se Ag Se Ag In Sb In Sb In Sb In Sb In Sb In Sb In Sb In Sb In Sb In Sb In Sb In Sb In Sb In Sb In Sb In Sb In Sb In Sb In Sb In Sb In Sb In Sb In Sb In Sb In Sb In Sb In Sb In Sb In Sb In Sb In Sb In Sb In Sb In Sb In Sb In Sb In Sb In Sb In Sb In Sb", "substrate_atoms": 96, "positions_from_the_learned_potential_A": [[-1.41, 6.73, 7.1], [-0.37, 8.46, 8.21], [-4.32, 4.37, 7.92], [0.03, 12.35, 8.76], [1.64, 8.09, 9.34], [3.16, 10.18, 10.05], [-7.7, 5.69, 10.78], [0.01, 7.61, 11.36], [-4.48, 3.41, 12.27], [0.0, 11.42, 12.73], [1.71, 7.12, 13.39], [2.99, 9.04, 14.04], [1.49, 10.84, 14.5], [0.0, 6.65, 15.35], [-1.71, 8.56, 16.0], [-0.0, 10.47, 16.66], [1.49, 6.29, 17.5], [2.99, 8.09, 17.97], [1.71, 10.0, 18.62], [-5.98, 5.71, 19.28], [-1.49, 7.52, 19.74], [-0.0, 9.53, 20.59], [-4.7, 5.24, 21.24], [2.97, 7.15, 21.87], [1.51, 9.18, 22.69], [-5.94, 4.75, 23.22], [-1.25, 6.62, 23.82], [-0.04, 8.6, 24.43], [-4.35, 4.22, 24.92], [-2.65, 6.04, 25.97], [1.4, 8.13, 26.24], [2.52, 10.38, 26.62], [-7.38, 6.73, 7.1], [2.62, 2.25, 8.21], [-1.33, 10.57, 7.92], [3.02, 6.14, 8.76], [-4.34, 8.09, 9.34], [-2.82, 10.18, 10.05], [4.26, 5.69, 10.78], [-5.96, 7.61, 11.36], [-1.49, 9.61, 12.27], [2.99, 5.21, 12.73], [-4.26, 7.12, 13.39], [-2.99, 9.04, 14.04], [4.48, 4.64, 14.5], [-5.98, 6.65, 15.35], [1.28, 2.36, 16.0], [2.99, 4.27, 16.66], [-4.48, 6.29, 17.5], [-2.99, 8.09, 17.97], [4.7, 3.8, 18.62], [5.98, 5.71, 19.28], [1.49, 1.31, 19.74], [2.99, 3.33, 20.59], [7.25, 5.24, 21.24], [-2.99, 7.14, 21.9], [-4.54, 9.12, 22.73], [5.97, 4.7, 23.16], [-7.25, 6.58, 24.13], [3.07, 2.31, 24.63], [-1.46, 10.45, 24.91], [0.15, 12.29, 26.28], [-4.2, 8.27, 26.29], [5.36, 4.57, 26.84], [4.57, 6.73, 7.1], [5.6, 8.46, 8.21], [1.66, 4.37, 7.92], [-2.96, 6.14, 8.76], [-1.35, 1.89, 9.34], [0.17, 3.98, 10.05], [-1.72, 5.69, 10.78], [5.99, 7.61, 11.36], [1.49, 3.41, 12.27], [-2.99, 5.21, 12.73], [-1.28, 0.92, 13.39], [-0.0, 2.83, 14.04], [-1.49, 4.64, 14.5], [5.98, 6.65, 15.35], [4.26, 8.56, 16.0], [-2.99, 4.27, 16.66], [7.47, 6.29, 17.5], [0.0, 1.89, 17.97], [-1.28, 3.8, 18.62], [-0.0, 5.71, 19.28], [4.48, 7.52, 19.74], [-2.99, 3.33, 20.59], [1.28, 5.24, 21.24], [0.14, 0.84, 22.0], [-1.45, 2.86, 22.7], [0.03, 4.68, 23.2], [4.69, 6.63, 23.8], [-2.97, 2.33, 24.48], [1.47, 4.08, 25.04], [3.11, 6.06, 25.77], [-1.88, 1.81, 26.51], [-0.61, 4.07, 26.7], [3.19, 3.78, 49.67], [-3.53, 8.59, 50.5], [5.45, 7.44, 47.89], [3.2, 5.79, 47.76], [3.2, 4.26, 45.42], [-3.52, 8.84, 45.42], [5.44, 7.36, 43.03], [3.2, 5.74, 43.03], [3.2, 4.26, 40.64], [-3.52, 8.84, 40.64], [5.44, 7.36, 38.25], [3.2, 5.74, 38.25], [3.2, 4.26, 35.86], [-3.52, 8.84, 35.86], [5.44, 7.36, 33.47], [3.2, 5.74, 33.47], [3.26, 4.35, 31.01], [-3.54, 8.84, 31.1], [5.7, 7.17, 28.76], [3.3, 5.72, 28.54], [-1.29, 9.99, 49.67], [0.95, 8.59, 50.5], [0.96, 1.23, 47.89], [7.69, 5.79, 47.76], [-1.28, 10.47, 45.42], [0.96, 8.84, 45.42], [0.96, 1.16, 43.03], [7.68, 5.74, 43.03], [-1.28, 10.47, 40.64], [0.96, 8.84, 40.64], [0.96, 1.16, 38.25], [7.68, 5.74, 38.25], [-1.28, 10.47, 35.86], [0.96, 8.84, 35.86], [0.96, 1.16, 33.47], [7.68, 5.74, 33.47], [-1.21, 10.35, 31.19], [1.03, 8.75, 31.09], [0.72, 0.75, 29.32], [-1.29, 11.38, 28.59], [-1.29, 3.78, 49.67], [0.95, 2.38, 50.5], [0.96, 7.44, 47.89], [-1.28, 5.79, 47.76], [-1.28, 4.26, 45.42], [0.96, 2.63, 45.42], [0.96, 7.36, 43.03], [-1.28, 5.74, 43.03], [-1.28, 4.26, 40.64], [0.96, 2.63, 40.64], [0.96, 7.36, 38.25], [-1.28, 5.74, 38.25], [-1.28, 4.26, 35.86], [0.96, 2.63, 35.86], [0.96, 7.36, 33.47], [-1.28, 5.74, 33.47], [-1.36, 4.41, 31.01], [0.91, 2.81, 31.15], [0.94, 7.26, 28.71], [-1.41, 5.83, 28.57], [3.19, 9.99, 49.67], [5.44, 8.59, 50.5], [-3.52, 7.44, 47.89], [-5.76, 5.79, 47.76], [-5.76, 4.26, 45.42], [-3.52, 2.63, 45.42], [-3.52, 7.36, 43.03], [-5.76, 5.74, 43.03], [-5.76, 4.26, 40.64], [-3.52, 2.63, 40.64], [-3.52, 7.36, 38.25], [-5.76, 5.74, 38.25], [-5.76, 4.26, 35.86], [-3.52, 2.63, 35.86], [-3.52, 7.36, 33.47], [-5.76, 5.74, 33.47], [-5.71, 4.19, 31.14], [-3.44, 2.6, 31.06], [-3.82, 7.32, 28.77], [-5.94, 5.6, 28.77]], "relaxed_positions_A": [[-1.41, 6.73, 7.1], [-0.37, 8.46, 8.21], [-4.32, 4.37, 7.92], [0.03, 12.35, 8.76], [1.64, 8.09, 9.34], [3.16, 10.18, 10.05], [-7.7, 5.69, 10.78], [0.01, 7.61, 11.36], [-4.48, 3.41, 12.27], [0.0, 11.42, 12.73], [1.71, 7.12, 13.39], [2.99, 9.04, 14.04], [1.49, 10.84, 14.5], [0.0, 6.65, 15.35], [-1.71, 8.56, 16.0], [0.0, 10.47, 16.66], [1.49, 6.29, 17.5], [2.99, 8.09, 17.97], [1.71, 10.0, 18.62], [-5.98, 5.71, 19.28], [-1.49, 7.52, 19.74], [0.0, 9.53, 20.59], [-4.7, 5.24, 21.24], [2.98, 7.15, 21.88], [1.52, 9.17, 22.69], [-5.94, 4.74, 23.22], [-1.23, 6.61, 23.82], [-0.02, 8.58, 24.44], [-4.34, 4.22, 24.91], [-2.65, 6.04, 25.98], [1.43, 8.14, 26.26], [2.53, 10.41, 26.58], [-7.38, 6.73, 7.1], [2.62, 2.25, 8.21], [-1.33, 10.57, 7.92], [3.02, 6.14, 8.76], [-4.34, 8.09, 9.34], [-2.82, 10.18, 10.05], [4.26, 5.69, 10.78], [-5.96, 7.61, 11.36], [-1.49, 9.61, 12.27], [2.99, 5.21, 12.73], [-4.26, 7.12, 13.39], [-2.99, 9.04, 14.04], [4.48, 4.64, 14.5], [-5.98, 6.65, 15.35], [1.28, 2.36, 16.0], [2.99, 4.27, 16.66], [-4.48, 6.29, 17.5], [-2.99, 8.09, 17.97], [4.7, 3.8, 18.62], [5.98, 5.71, 19.28], [1.49, 1.31, 19.74], [2.99, 3.33, 20.59], [7.25, 5.24, 21.24], [-2.98, 7.14, 21.91], [-4.54, 9.12, 22.74], [5.98, 4.69, 23.17], [-7.24, 6.57, 24.14], [3.08, 2.3, 24.65], [-1.45, 10.43, 24.91], [0.11, 12.28, 26.26], [-4.19, 8.27, 26.31], [5.35, 4.58, 26.83], [4.57, 6.73, 7.1], [5.6, 8.46, 8.21], [1.66, 4.37, 7.92], [-2.96, 6.14, 8.76], [-1.35, 1.89, 9.34], [0.17, 3.98, 10.05], [-1.72, 5.69, 10.78], [5.99, 7.61, 11.36], [1.49, 3.41, 12.27], [-2.99, 5.21, 12.73], [-1.28, 0.92, 13.39], [0.0, 2.83, 14.04], [-1.49, 4.64, 14.5], [5.98, 6.65, 15.35], [4.26, 8.56, 16.0], [-2.99, 4.27, 16.66], [7.47, 6.29, 17.5], [0.0, 1.89, 17.97], [-1.28, 3.8, 18.62], [0.0, 5.71, 19.28], [4.48, 7.52, 19.74], [-2.99, 3.33, 20.59], [1.28, 5.24, 21.24], [0.16, 0.83, 22.01], [-1.44, 2.86, 22.7], [0.04, 4.67, 23.2], [4.7, 6.62, 23.81], [-2.96, 2.32, 24.48], [1.46, 4.07, 25.05], [3.11, 6.06, 25.77], [-1.89, 1.81, 26.53], [-0.64, 4.08, 26.69], [3.19, 3.79, 49.69], [-3.53, 8.59, 50.53], [5.44, 7.45, 47.92], [3.2, 5.79, 47.78], [3.2, 4.27, 45.45], [-3.53, 8.84, 45.45], [5.44, 7.37, 43.06], [3.2, 5.74, 43.06], [3.2, 4.27, 40.67], [-3.53, 8.84, 40.67], [5.44, 7.37, 38.28], [3.2, 5.74, 38.28], [3.2, 4.27, 35.89], [-3.53, 8.84, 35.89], [5.44, 7.37, 33.5], [3.2, 5.74, 33.5], [3.26, 4.36, 31.02], [-3.53, 8.86, 31.13], [5.67, 7.17, 28.79], [3.29, 5.71, 28.53], [-1.3, 9.99, 49.69], [0.95, 8.59, 50.53], [0.96, 1.24, 47.92], [7.68, 5.79, 47.78], [-1.29, 10.47, 45.45], [0.95, 8.84, 45.45], [0.95, 1.17, 43.06], [7.68, 5.74, 43.06], [-1.29, 10.47, 40.67], [0.95, 8.84, 40.67], [0.95, 1.17, 38.28], [7.68, 5.74, 38.28], [-1.29, 10.47, 35.89], [0.95, 8.84, 35.89], [0.95, 1.17, 33.5], [7.68, 5.74, 33.5], [-1.21, 10.38, 31.2], [1.01, 8.75, 31.11], [0.7, 0.76, 29.29], [-1.3, 11.36, 28.59], [-1.3, 3.79, 49.69], [0.95, 2.39, 50.53], [0.96, 7.45, 47.92], [-1.28, 5.79, 47.78], [-1.29, 4.27, 45.45], [0.95, 2.64, 45.45], [0.95, 7.37, 43.06], [-1.29, 5.74, 43.06], [-1.29, 4.27, 40.67], [0.95, 2.64, 40.67], [0.95, 7.37, 38.28], [-1.29, 5.74, 38.28], [-1.29, 4.27, 35.89], [0.95, 2.64, 35.89], [0.95, 7.37, 33.5], [-1.29, 5.74, 33.5], [-1.37, 4.43, 31.02], [0.91, 2.81, 31.16], [0.94, 7.26, 28.72], [-1.42, 5.84, 28.56], [3.19, 9.99, 49.69], [5.43, 8.59, 50.53], [-3.52, 7.45, 47.92], [-5.76, 5.79, 47.78], [-5.77, 4.27, 45.45], [-3.53, 2.64, 45.45], [-3.53, 7.37, 43.06], [-5.77, 5.74, 43.06], [-5.77, 4.27, 40.67], [-3.53, 2.64, 40.67], [-3.53, 7.37, 38.28], [-5.77, 5.74, 38.28], [-5.77, 4.27, 35.89], [-3.53, 2.64, 35.89], [-3.53, 7.37, 33.5], [-5.77, 5.74, 33.5], [-5.73, 4.19, 31.16], [-3.45, 2.61, 31.08], [-3.83, 7.31, 28.81], [-5.94, 5.59, 28.77]], "largest_force_eV_per_A": 0.035}, "notes_on_the_results": {"warnings": ["r²SCAN inverts InSb's bands, at least with spin–orbit coupling, so its shifts are those of its p and s levels at Γ, which were told apart once beforehand. Its edges are less sure for that."]}, "run_times": ["structure search with the learned potential PET-MAD and D3 (176 atoms): 250 s on 16 vCPUs (Intel Xeon).", "r²SCAN+rVV10 potentials and edges of a bulk crystal in our DFT code, 2 runs (2 to 8 atoms): 5 to 6 s each on 16 vCPUs (AMD EPYC).", "HSE06 band edges of a bulk crystal in our DFT code, 2 runs (2 to 8 atoms): 6 to 9 s each on 16 vCPUs (AMD EPYC).", "r²SCAN+rVV10 relaxation of a slab in our DFT code, 5 runs (80 to 176 atoms): 94 to 653 s each on 16 vCPUs (Intel Xeon).", "r²SCAN+rVV10 single point of a slab in our DFT code, 5 runs (80 to 176 atoms): 73 to 453 s each on 16 vCPUs (Intel Xeon)."]}